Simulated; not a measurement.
{"reaction": "MoCp2 + Si2H6 → Mo(SiH3)2Cp2", "what": "Oxidative addition in the gas: the metal inserts into the Si–SiH3 bond of Si2H6.", "abbreviations": {"Cp": "cyclopentadienyl, C5H5"}, "about": "One reaction of two uncharged molecules in the gas. The first is a precursor for atomic layer or chemical vapour deposition, a fragment of one or the product of its earlier exchanges, and the other a co-reactant, etchant, by-product or radical that it may meet. Such reactions run where doses overlap, and are only analogues of those on a surface. The reaction was listed by rule, so the same pair may react faster in another way, and its molecules may never have been made. Each is taken as a monomer, though some, such as BH3 and many of Al's, dimerise. Formulas show which atoms are joined, and no multiple bonds.", "method": {"program": "PySCF 2.15.1, in Gaussian basis sets with density fitting. Elements beyond Kr have scalar-relativistic core potentials, and lighter ones no relativity.", "search": "The learned potential OrbMol-v2 searched each molecule's shapes, conformers and spins. It sought the path from random guesses with the bonds half made, and by drawing the free molecules together, and followed each saddle down on both sides. Isomers of one complex are taken to interconvert freely.", "structures": "The lowest few forms of each molecule and the lowest path's saddles were relaxed in ωB97X-D3(BJ), in def2-TZVP with def2-SVP on C and H. So were that path's intermediates, and the reactants' complex and the deepest one where the potential binds them by over 34 kJ/mol, in one whole spin. That functional also gave the harmonic vibrations (by finite differences), the dipoles, the Mayer bond orders and the Hirshfeld charges, whose free atoms are spherical, spin-restricted Hartree–Fock ones.", "energies": "Single points on those structures in def2-TZVPD, with no counterpoise correction. ωB97M-V is the main method, and each molecule has the spin that is lowest in it. Open shells are unrestricted, and so is a singlet saddle, pair's complex or molecule with a partly filled d shell, where ωB97X-D3(BJ) finds that lower. Those states were tested for stability only in that functional, from which the others start. The d⁰ molecules of Cr, Ru and Os were tested too, unless a doubt says otherwise, but are taken as open shells only where all four functionals prefer that by 8 kJ/mol or more, since exact exchange favours it. Other singlet molecules are restricted and untested. r²SCAN has no exact exchange, and usually puts barriers too low. Spin–orbit coupling is left out, but for the levels of free O, OH and halogen atoms, which are from separate first-order PBE0 runs in our DFT code.", "thermal_terms": "Ideal gases at 1 bar, of rigid rotors with unscaled harmonic vibrations, each in one conformer. The entropy of modes under about 100 cm⁻¹ is damped by Grimme's formula. All the methods share these terms.", "rates": "Transition-state theory from the free reactants over each saddle, with Eckart's tunnelling. That is in series with their meeting, as hard spheres 5 Å across, and with the products' parting, by detailed balance with such a meeting (or for a single product, with its falling apart at kT/h). They're forward rates, in the limit of high pressure, with any complex in a steady state. An error of 10 kJ/mol changes one eightfold at 300 °C. The shared entropies' error can be tenfold too, and isn't in the spread."}, "known_errors": ["Against measurements on small molecules, ωB97M-V missed three of our five marks. Its reaction enthalpies are off by 7 kJ/mol on average (8%) in 27 cases with no transition metal, which passed, and by 20 (24%) in 14 with one, which missed. Its 16 rates of abstraction are off threefold on average, which passed. Its 12 other rates are off twentyfold, and their changes between like cases by 106%, which missed. The worst are its only two of transition metals: Ti(NMe2)4 with NH3 is ten million times too slow, for no known reason, and Fe(CO)4 with H2, which changes spin, 20,000 times too fast. Its 20 activation energies are off by 7 kJ/mol (42%), which missed. In that order CCSD(T), which lacks that Ti case, is off by 6%, 16%, elevenfold, eightfold and 21%. Four more cases have no calculated rate. Nearly all the rates are of silanes and germanes, and none is of Mo, W, Ru, Rh or Ir, nor of an exchange between centres, a silylation, an addition to an oxo or a transfer of O.", "In 47 random cases with a rate, most of them small, a separate search from other random starts gave one over ten times higher in 1 (2%), by 300,000 times, and over ten times lower in 2.", "DFT refines only the potential's lowest saddle for a stage, unless that fails. "], "molecules": {"MoCp2": {"spin": "triplet", "other_spins_over_it_kJ_mol": {"singlet, as one determinant that mixes spins (⟨S²⟩ is 0.99 in ωB97M-V), so the pure spin's gap can be twice this": {"ωB97M-V": 22.6, "PW6B95-D3(BJ)": 20.4, "PBE0-D3(BJ)": 22.7, "r²SCAN-D4": 25.3}}, "charges_e": ["Mo +0.36"], "dipole_D": 0.05, "symmetry_number": 10}, "Si2H6": {"spin": "singlet", "reacting_bonds": ["Si–Si 2.33 Å, order 0.95"], "charges_e": ["Si +0.20"], "dipole_D": 0.0, "symmetry_number": 6}, "Mo(SiH3)2Cp2": {"spin": "singlet", "reacting_bonds": ["Mo–Si 2.49 Å, order 0.89", "Mo–Si 2.49 Å, order 0.88"], "charges_e": ["Mo +0.30"], "dipole_D": 5.34, "symmetry_number": 1}}, "the_parted_bond_in_the_product": "Si–Si 3.12 Å, order 0.05", "reaction_enthalpy_at_298_K_kJ_mol": {"ωB97M-V": -175.4, "PW6B95-D3(BJ)": -191.1, "PBE0-D3(BJ)": -180.5, "r²SCAN-D4": -169.8, "range": "21.3 kJ/mol, 12% of their mean size", "signs": "agree"}, "of_which_zero_point_kJ_mol": 20.1, "reaction_entropy_at_298_K_J_mol_K": -192.6, "ωB97M-V_reaction_free_energy_at_1_bar_kJ_mol": {"100 °C": -103.9, "200 °C": -85.3, "300 °C": -66.8, "400 °C": -48.6}, "paths": [{"whole_spin": "singlet", "tries": 276, "path": "None was found, which doesn't show that the reaction is slow."}, {"whole_spin": "triplet", "tries": 208, "path": "The lowest found. A lower one may exist.", "stages": [{"saddle_between": "the reactants' complex and the product, by descents in DFT", "imaginary_mode_cm-1": "123i", "enthalpy_over_the_free_reactants_at_298_K_kJ_mol": {"ωB97M-V": 43.5, "PW6B95-D3(BJ)": 21.4, "PBE0-D3(BJ)": 29.6, "r²SCAN-D4": 30.9, "range": "22.1 kJ/mol, 70% of their mean size", "signs": "agree"}, "of_which_zero_point_kJ_mol": 8.7, "entropy_at_298_K_J_mol_K": -170.9, "parting": ["Si–Si 2.40 Å, order 0.77"], "forming": ["Mo–Si 3.10 Å, order 0.23", "Mo–Si 2.74 Å, order 0.44"], "charge_on_the_first_reactants_atoms_e": 0.25, "spin_on_them": 1.66, "structure_Å": "Mo 0.00 0.00 0.00; C 0.11 2.16 -0.94; H -0.31 2.41 -1.92; C -0.59 2.17 0.30; H -1.62 2.47 0.45; C 0.34 1.78 1.32; H 0.13 1.71 2.38; C 1.60 1.52 0.70; H 2.52 1.20 1.20; C 1.46 1.77 -0.69; H 2.24 1.68 -1.44; C -1.74 -1.58 -0.24; H -2.52 -1.48 -0.99; C -1.77 -1.00 1.06; H -2.58 -0.40 1.48; C -0.54 -1.34 1.71; H -0.26 -1.07 2.73; C 0.25 -2.13 0.81; H 1.20 -2.61 1.04; C -0.51 -2.27 -0.39; H -0.22 -2.86 -1.26; Si 2.46 -1.25 -1.40; H 3.25 -0.56 -0.34; H 3.38 -1.22 -2.60; H 2.33 -2.69 -1.05; Si 0.54 -0.51 -2.64; H 0.49 -1.77 -3.45; H 1.15 0.55 -3.48; H -0.92 -0.12 -2.58"}], "lowest_complexes_found": [{"what": "the reactants' complex", "enthalpy_over_the_free_reactants_at_298_K_kJ_mol": {"ωB97M-V": -13.1, "PW6B95-D3(BJ)": -18.3, "PBE0-D3(BJ)": -14.7, "r²SCAN-D4": -11.3, "range": "7.0 kJ/mol, 49% of their mean size", "signs": "agree"}, "entropy_at_298_K_J_mol_K": -133.4, "parting": ["Si–Si 2.33 Å, order 0.94"], "forming": ["Mo–Si 4.35 Å, order 0.00", "Mo–Si 4.32 Å, order 0.00"], "charge_on_the_first_reactants_atoms_e": 0.03, "spin_on_them": 1.97}]}], "rates": {"whole_spin": "triplet", "caution": "The singlet path has no rate, and may lie lower, so the real rate may be far higher than the one given.", "°C": [100, 200, 300, 400], "log10_rate_constant_cm3_per_molecule_and_s": {"ωB97M-V": [-21.4, -19.9, -18.8, -18.1], "PW6B95-D3(BJ)": [-18.3, -17.4, -16.8, -16.4], "PBE0-D3(BJ)": [-19.4, -18.3, -17.6, -17.0], "r²SCAN-D4": [-19.6, -18.5, -17.7, -17.1], "range": [3.1, 2.5, 2.0, 1.7]}, "ωB97M-V_log10_chance_per_collision": [-11.9, -10.4, -9.4, -8.7], "ωB97M-V_limited_at_300_°C_by": "a saddle", "ωB97M-V_tunnelling_factor_at_the_highest_saddle": [1.0, 1.0, 1.0, 1.0]}, "doubts": ["A single product has to lose its energy in collisions, so at a reactor's low pressure the rate can be far lower, or the product may fall apart in another way.", "The singlet path has no rate, and may lie lower, so the real rate may be far higher than the one given.", "Some of these results are doubtful; see the notes after them."], "notes_on_the_results": {"doubts": ["The rate is the triplet path's, which the products in their lowest spins can reach only by a change of spin. That crossing wasn't calculated, and can make it far slower, unless they can first form in that spin at little cost."]}, "run_times": ["search over shapes, conformers and spins, with the learned potential OrbMol-v2, 2 runs (8 to 21 atoms): 16 to 271 s each on 4 vCPUs (AMD EPYC, Intel Xeon).", "ωB97X-D3(BJ) relaxations and vibrations, and single points in four functionals, in PySCF (21 atoms): 5,452 s on 8 vCPUs (AMD EPYC).", "ωB97X-D3(BJ) relaxations and vibrations, and single points in four functionals, in PySCF (8 atoms): 60 s on 4 vCPUs (AMD EPYC).", "search over shapes, conformers and spins, with the learned potential OrbMol-v2 (29 atoms): 232 s on 16 vCPUs (AMD EPYC).", "ωB97X-D3(BJ) relaxations and vibrations, and single points in four functionals, in PySCF (29 atoms): 4,233 s on 16 vCPUs (AMD EPYC).", "search for a reaction's path, with the learned potential OrbMol-v2, 4 runs (29 atoms): 1,772 to 2,346 s each on 16 vCPUs (AMD EPYC).", "ωB97X-D3(BJ) saddle search and vibrations, and single points in four functionals, in PySCF (29 atoms): 11,558 s on 16 vCPUs (Intel Xeon).", "ωB97X-D3(BJ) relaxation of a complex, its vibrations, and single points in four functionals, in PySCF (29 atoms): 8,077 s on 16 vCPUs (AMD EPYC)."]}